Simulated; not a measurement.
{"material": "Pnma MoO₃(100) on P4/mmm Ca₃BN₃(100)", "family": "junctions of semiconductors and insulators", "design": {"substrate": "Ca3BN3", "film": "MoO3", "fit": 1}, "method": "One abrupt interface between two stoichiometric slabs in vacuum, at 0 K, with the film strained to the substrate. Indices are on the axes of each space group's standard setting. Each crystal was relaxed beforehand in r²SCAN+rVV10 in VASP. The learned potential PET-MAD ranked its faces and endings, and with D3 chose the arrangement, and but for magnetic metals and some other magnets set the film's thinning and inner displacements and each slab's far face, which DFT holds as they are. r²SCAN+rVV10 in our DFT code (PAW, 480 eV, dipole correction) relaxed up to 6 Å on each side of the interface, and the same atoms of each slab alone, for up to three pairs of endings. The values are those of the pair with the highest work of separation less the cost of its two cuts, which is the potential's less what the bare slabs gain in DFT. Band edges are those of the unstrained bulk crystals in HSE06, plus any spin–orbit shift from r²SCAN in VASP, lined up by the atoms' potentials in each slab's middle, and followed to the interface along any field there.", "check_against_measurements": {"summary": "The valence offsets were compared with published measurements on 103 pairs, whatever face was measured, and the conduction offsets on 40, many of them derived from measured gaps. They were 0.91 and 0.93 eV off (root mean square). Half of the valence offsets were within 0.38 eV, but 19 missed by over 1 eV, and the worst by 3.9 eV. Sorted afterwards, those with a face that is said to be made neutral by a partly filled plane, or with a warning of a field, did no better than predicting no change, and those with a gap of over 6 eV were about 1.2 eV off. The work and the dipole are unchecked. About a fifth of the library was added after this comparison: most of its magnets, ordered alloys and semimetals, every crystal of over 24 atoms, and those with Pr, Nd or a noble gas.", "properties": {"valence offset": {"bar": "missed, with a mean error in a change of 0.92 eV, against a bar of 0.35 and 1.76 for predicting no change", "least_change_taken_as_resolved": "0.95 eV"}, "conduction offset": {"bar": "missed, with a mean error in a change of 0.70 eV, against a bar of 0.35 and 1.42 for predicting no change", "least_change_taken_as_resolved": "0.95 eV"}}}, "warnings": ["Nothing tests how far the two crystals would react in time, or whether this interface could be grown. Other faces, endings or oxygen contents can give very different values."], "caution": "Some of these results are doubtful; see the notes after them.", "substrate": {"formula": "Ca3BN3", "space_group": "P4/mmm", "lattice_lengths_A": [3.545, 3.545, 8.099], "face": "(100)", "cells_in_the_ending": 2, "outer_planes_before_relaxing": "Ca₂N, Ca₂B₂N₄ at 1.8 Å", "on_the_relaxed_bare_face": "each element's outermost atom lies at a depth of 0.0 Å for Ca, 0.1 Å for N and 1.6 Å for B", "hse06_gap_eV": 1.29, "r2scan_rvv10_gap_without_spin_orbit_coupling_eV": 0.79, "spin_orbit_coupling_included": false, "bare_ionisation_energy_eV": 2.16, "bare_electron_affinity_eV": 0.87}, "film": {"formula": "MoO3", "space_group": "Pnma", "lattice_lengths_A": [13.616, 3.687, 3.901], "face": "(100)", "cells_in_the_ending": 1, "outer_planes_before_relaxing": "O, MoO at 1.8 Å, O at 2.2 Å", "on_the_relaxed_bare_face": "each element's outermost atom lies at a depth of 0.0 Å for O and 1.7 Å for Mo", "note": "The lattice lengths are the unstrained crystal's, and the bare levels the strained film's.", "hse06_gap_eV": 3.2, "r2scan_rvv10_gap_without_spin_orbit_coupling_eV": 2.25, "spin_orbit_coupling_included": true, "bare_ionisation_energy_eV": 9.63, "bare_electron_affinity_eV": 6.43}, "fit": "4 cells of MoO₃(100) on 2 of Ca₃BN₃(100), with [010] along [010], in 57.4 Å² and 194 atoms; the film is strained by +3.8% and −3.9% in the plane and +0.6% along its normal", "values": {"valence_offset_eV": -3.19, "conduction_offset_eV": -1.28, "work_of_separation_J_per_m2": 1.26, "shortest_distance_across_A": 1.36, "interface_dipole_eV": 4.28, "alignment": "staggered (type II), with the lower conduction edge in MoO₃ and the higher valence edge in Ca₃BN₃"}, "standard_errors": {"valence_offset_eV": 0.2, "conduction_offset_eV": 0.2, "interface_dipole_eV": 0.2}, "definitions": {"valence_offset_eV": "The film's valence edge less the substrate's.", "conduction_offset_eV": "The film's conduction edge less the substrate's.", "work_of_separation_J_per_m2": "The energy to part the interface into two relaxed slabs, with the film still strained.", "shortest_distance_across_A": "The shortest distance between an atom of the substrate and one of the film.", "interface_dipole_eV": "How far joining raises the film's levels against the substrate's, from where a common vacuum level puts them.", "standard_errors": "Rough allowances for tied endings, a field in a slab, charge in r²SCAN's bands or a semimetal's gap on the k-mesh. They aren't statistical, and leave out the method's own error."}, "search": ["the learned potential PET-MAD, with D3's dispersion, relaxed 32 placings, and has a work of separation of 1.34 J/m² for this one", "Ca₃BN₃(100) is made neutral by a partly filled outer plane, and ends, before relaxing and in 2 cells of its face, in Ca₂N, Ca₂B₂N₄ at 1.8 Å", "MoO₃ ends, before relaxing and in one cell of its face, in O, MoO at 1.8 Å, O at 2.2 Å"], "other_endings": [], "bonding": "shortest distance across 1.36 Å (O–N, the film's atom first); contacts within 1.17 times their covalent radii and 0.7 Å of both atoms' shortest: O–N 1.7 per nm² at 1.36 Å, O–Ca 8.7 per nm² at 2.31–2.82 Å", "structure": {"cell_A": [[-7.089, 0.0, 0.0], [-3.545, -8.099, 0.0], [0.0, 0.0, 60.48]], "symbols": "Ca N Ca Ca B N N Ca B N N Ca Ca N Ca Ca N Ca B N N Ca B N N Ca Ca N Ca Ca N Ca B N N Ca B N N Ca Ca N Ca Ca N Ca B N N Ca B N N Ca Ca N Ca Ca N Ca B N N Ca B N N Ca Ca N Ca Ca N Ca B N N Ca B N N Ca Ca N Ca Ca N Ca B N N Ca B N N Ca Ca N O Mo O O O O Mo O O Mo O O O O Mo O O Mo O O O O Mo O O Mo O O O O Mo O O Mo O O O O Mo O O Mo O O O O Mo O O Mo O O O O Mo O O Mo O O O O Mo O O Mo O O O O Mo O O Mo O O O O Mo O O Mo O O O O Mo O O Mo O O O O Mo O", "substrate_atoms": 98, "positions_from_the_learned_potential_A": [[-1.77, -2.16, 7.4], [-5.31, -8.09, 7.51], [-5.31, -5.93, 7.4], [-0.08, -0.0, 9.13], [-7.09, -4.05, 9.01], [-7.19, -2.71, 9.04], [-6.99, -5.39, 9.04], [-7.01, -8.09, 9.13], [-3.54, -4.05, 9.01], [-3.45, -2.7, 9.04], [-3.64, -5.39, 9.04], [-1.77, -2.29, 10.82], [-8.86, -5.82, 10.64], [-5.32, -8.1, 10.82], [-5.32, -2.28, 10.64], [-5.31, -5.81, 10.82], [-8.86, -8.1, 10.66], [-7.08, -0.0, 12.54], [-7.09, -4.05, 12.54], [-7.07, -2.7, 12.54], [-7.11, -5.39, 12.54], [-3.56, -0.0, 12.54], [-3.54, -4.05, 12.54], [-3.56, -2.7, 12.54], [-3.53, -5.39, 12.54], [-1.77, -2.25, 14.29], [-8.86, -5.85, 14.29], [-1.77, 0.0, 14.29], [-5.32, -2.25, 14.29], [-5.32, -5.85, 14.29], [-5.32, 0.0, 14.29], [0.0, 0.0, 16.06], [-7.09, -4.05, 16.06], [-7.09, -2.7, 16.06], [-7.09, -5.4, 16.06], [-3.54, 0.0, 16.06], [-3.54, -4.05, 16.06], [-3.54, -2.7, 16.06], [-3.54, -5.4, 16.06], [-1.77, -2.25, 17.83], [-8.86, -5.85, 17.83], [-1.77, 0.0, 17.83], [-5.32, -2.25, 17.83], [-5.32, -5.85, 17.83], [-5.32, 0.0, 17.83], [0.0, 0.0, 19.61], [-7.09, -4.05, 19.61], [-7.09, -2.7, 19.61], [-7.09, -5.4, 19.61], [-3.54, 0.0, 19.61], [-3.54, -4.05, 19.61], [-3.54, -2.7, 19.61], [-3.54, -5.4, 19.61], [-1.77, -2.25, 21.38], [-8.86, -5.85, 21.38], [-1.77, 0.0, 21.38], [-5.32, -2.25, 21.38], [-5.32, -5.85, 21.38], [-5.32, 0.0, 21.38], [0.0, 0.0, 23.15], [-7.09, -4.05, 23.15], [-7.09, -2.7, 23.15], [-7.09, -5.4, 23.15], [-3.54, 0.0, 23.15], [-3.54, -4.05, 23.15], [-3.54, -2.7, 23.15], [-3.54, -5.4, 23.15], [-1.77, -2.25, 24.92], [-8.86, -5.85, 24.92], [-1.77, 0.0, 24.92], [-5.32, -2.25, 24.92], [-5.32, -5.85, 24.92], [-5.32, 0.0, 24.92], [-3.56, -8.09, 26.67], [-7.09, -4.03, 26.64], [-7.11, -2.69, 26.66], [-7.07, -5.38, 26.6], [-7.07, -8.09, 26.7], [-3.54, -4.04, 26.65], [-3.53, -2.69, 26.66], [-3.56, -5.38, 26.62], [-1.8, -2.26, 28.58], [-8.84, -5.78, 28.36], [-5.35, -8.07, 28.58], [-5.32, -2.25, 28.41], [-5.3, -5.77, 28.54], [-8.86, -8.07, 28.45], [-10.6, -8.06, 30.06], [-7.06, -3.87, 30.09], [-6.99, -2.53, 30.14], [-7.16, -5.21, 29.96], [-3.59, -0.03, 30.19], [-3.56, -3.94, 30.14], [-3.7, -2.6, 30.15], [-3.4, -5.27, 30.04], [-8.7, -5.51, 31.73], [-5.35, -2.35, 31.97], [-8.94, -7.98, 31.74], [-4.45, -3.71, 53.08], [-4.45, -3.5, 51.43], [-4.45, -1.78, 51.24], [-2.68, -3.9, 50.83], [-8.0, -7.9, 48.98], [-2.68, -1.91, 48.6], [-2.68, -0.2, 48.38], [-2.68, -0.01, 46.72], [-4.45, -2.05, 46.2], [-4.45, -2.23, 44.53], [-8.0, -8.0, 44.32], [-2.68, -1.83, 43.95], [-4.44, -1.88, 42.08], [-2.67, -3.82, 41.71], [-2.67, -1.49, 41.49], [-2.66, -1.68, 39.82], [-4.44, -3.71, 39.29], [-4.47, -3.53, 37.64], [-4.5, -1.82, 37.4], [-2.7, -3.85, 36.96], [-7.86, -7.92, 35.2], [-2.68, -1.97, 34.7], [-2.62, -0.21, 34.48], [-2.62, -0.01, 32.77], [-8.0, -3.71, 53.08], [-8.0, -3.5, 51.43], [-0.91, -1.78, 51.24], [-6.23, -3.9, 50.83], [-4.46, -7.9, 48.98], [-6.23, -1.91, 48.6], [-6.23, -0.2, 48.38], [-6.22, -0.01, 46.72], [-0.91, -2.05, 46.2], [-8.0, -2.23, 44.53], [-4.45, -8.0, 44.32], [-6.22, -1.83, 43.95], [-0.89, -1.88, 42.08], [-6.21, -3.82, 41.71], [-6.21, -1.49, 41.49], [-6.21, -1.68, 39.82], [-7.98, -3.71, 39.29], [-7.99, -3.52, 37.64], [-0.85, -1.81, 37.4], [-6.23, -3.97, 36.98], [-4.47, -7.93, 35.15], [-6.13, -1.51, 34.07], [-9.7, -7.95, 34.67], [-9.38, -7.38, 32.91], [-4.45, -7.76, 53.08], [-4.45, -7.55, 51.43], [-4.45, -5.83, 51.24], [-9.77, -7.95, 50.83], [-4.46, -3.85, 48.98], [-2.68, -5.96, 48.6], [-2.68, -4.25, 48.38], [-2.68, -4.06, 46.72], [-4.45, -6.1, 46.2], [-4.45, -6.28, 44.53], [-4.45, -3.95, 44.32], [-2.68, -5.88, 43.95], [-4.44, -5.93, 42.08], [-9.76, -7.87, 41.71], [-2.67, -5.54, 41.49], [-2.66, -5.73, 39.82], [-4.44, -7.76, 39.29], [-4.43, -7.58, 37.64], [-4.42, -5.86, 37.38], [-9.73, -7.94, 36.87], [-4.57, -3.77, 35.1], [-2.67, -5.85, 34.88], [-2.71, -4.04, 34.7], [-2.73, -3.96, 32.96], [-8.0, -7.76, 53.08], [-8.0, -7.55, 51.43], [-8.0, -5.83, 51.24], [-6.23, -7.95, 50.83], [-8.0, -3.85, 48.98], [-6.23, -5.96, 48.6], [-6.23, -4.25, 48.38], [-6.22, -4.06, 46.72], [-8.0, -6.1, 46.2], [-8.0, -6.28, 44.53], [-8.0, -3.95, 44.32], [-6.22, -5.88, 43.95], [-7.98, -5.93, 42.08], [-6.21, -7.87, 41.71], [-6.21, -5.54, 41.49], [-6.21, -5.73, 39.82], [-7.98, -7.76, 39.29], [-7.96, -7.55, 37.64], [-8.0, -5.83, 37.41], [-6.2, -7.98, 37.1], [-7.96, -3.8, 35.22], [-6.22, -6.1, 34.79], [-6.28, -4.39, 34.69], [-6.44, -4.18, 32.96]], "relaxed_positions_A": [[-1.77, -2.16, 7.4], [-5.31, -8.09, 7.51], [-5.31, -5.93, 7.4], [-0.08, -0.0, 9.13], [-7.09, -4.05, 9.01], [-7.19, -2.71, 9.04], [-6.99, -5.39, 9.04], [-7.01, -8.09, 9.13], [-3.54, -4.05, 9.01], [-3.45, -2.7, 9.04], [-3.64, -5.39, 9.04], [-1.77, -2.29, 10.82], [-8.86, -5.82, 10.64], [-5.32, -8.1, 10.82], [-5.32, -2.28, 10.64], [-5.31, -5.81, 10.82], [-8.86, -8.1, 10.66], [-7.08, -0.0, 12.54], [-7.09, -4.05, 12.54], [-7.07, -2.7, 12.54], [-7.11, -5.39, 12.54], [-3.56, -0.0, 12.54], [-3.54, -4.05, 12.54], [-3.56, -2.7, 12.54], [-3.53, -5.39, 12.54], [-1.77, -2.25, 14.29], [-8.86, -5.85, 14.29], [-1.77, 0.0, 14.29], [-5.32, -2.25, 14.29], [-5.32, -5.85, 14.29], [-5.32, 0.0, 14.29], [0.0, 0.0, 16.06], [-7.09, -4.05, 16.06], [-7.09, -2.7, 16.06], [-7.09, -5.4, 16.06], [-3.54, 0.0, 16.06], [-3.54, -4.05, 16.06], [-3.54, -2.7, 16.06], [-3.54, -5.4, 16.06], [-1.77, -2.25, 17.83], [-8.86, -5.85, 17.83], [-1.77, 0.0, 17.83], [-5.32, -2.25, 17.83], [-5.32, -5.85, 17.83], [-5.32, 0.0, 17.83], [0.0, 0.0, 19.61], [-7.09, -4.05, 19.61], [-7.09, -2.7, 19.61], [-7.09, -5.4, 19.61], [-3.54, 0.0, 19.61], [-3.54, -4.05, 19.61], [-3.54, -2.7, 19.61], [-3.54, -5.4, 19.61], [-1.77, -2.25, 21.38], [-8.86, -5.85, 21.38], [-1.77, 0.0, 21.38], [-5.32, -2.25, 21.38], [-5.32, -5.85, 21.38], [-5.32, 0.0, 21.38], [0.0, 0.0, 23.15], [-7.09, -4.05, 23.15], [-7.09, -2.7, 23.15], [-7.09, -5.4, 23.15], [-3.54, 0.0, 23.15], [-3.54, -4.05, 23.15], [-3.54, -2.7, 23.15], [-3.54, -5.4, 23.15], [-1.77, -2.25, 24.92], [-8.86, -5.85, 24.92], [-1.77, 0.0, 24.92], [-5.32, -2.25, 24.92], [-5.32, -5.85, 24.92], [-5.32, 0.0, 24.92], [-3.55, -8.09, 26.69], [-7.08, -4.02, 26.64], [-7.11, -2.68, 26.67], [-7.07, -5.37, 26.59], [-7.07, -8.08, 26.71], [-3.54, -4.03, 26.65], [-3.53, -2.68, 26.66], [-3.55, -5.38, 26.61], [-1.78, -2.25, 28.6], [-8.83, -5.77, 28.35], [-5.33, -8.05, 28.58], [-5.31, -2.23, 28.41], [-5.29, -5.75, 28.54], [-8.85, -8.05, 28.47], [-10.58, -8.03, 30.09], [-7.04, -3.84, 30.09], [-6.96, -2.5, 30.17], [-7.15, -5.17, 29.95], [-3.57, -0.02, 30.2], [-3.55, -3.92, 30.13], [-3.69, -2.58, 30.15], [-3.38, -5.25, 30.04], [-8.69, -5.42, 31.72], [-5.34, -2.35, 31.99], [-8.91, -7.89, 31.77], [-4.52, -3.83, 53.09], [-4.52, -3.62, 51.43], [-4.52, -1.89, 51.24], [-2.75, -4.01, 50.83], [-8.07, -8.01, 48.98], [-2.75, -2.03, 48.61], [-2.75, -0.31, 48.39], [-2.75, -0.13, 46.72], [-4.52, -2.16, 46.2], [-4.52, -2.35, 44.54], [-8.06, -8.12, 44.32], [-2.75, -1.94, 43.96], [-4.51, -2.0, 42.08], [-2.74, -3.94, 41.71], [-2.74, -1.6, 41.49], [-2.73, -1.79, 39.82], [-4.51, -3.83, 39.3], [-4.55, -3.62, 37.64], [-4.59, -1.91, 37.44], [-2.77, -3.93, 36.99], [-7.94, -8.02, 35.36], [-2.76, -2.03, 34.82], [-2.7, -0.25, 34.54], [-2.71, -0.17, 32.82], [-8.07, -3.83, 53.09], [-8.07, -3.62, 51.43], [-0.98, -1.89, 51.24], [-6.3, -4.01, 50.83], [-4.52, -8.01, 48.98], [-6.3, -2.03, 48.61], [-6.3, -0.31, 48.39], [-6.29, -0.13, 46.72], [-0.98, -2.16, 46.2], [-8.06, -2.35, 44.54], [-4.52, -8.12, 44.32], [-6.29, -1.94, 43.96], [-0.96, -2.0, 42.08], [-6.28, -3.94, 41.71], [-6.28, -1.6, 41.49], [-6.28, -1.79, 39.82], [-8.05, -3.83, 39.3], [-8.07, -3.63, 37.64], [-0.9, -1.91, 37.43], [-6.31, -4.09, 37.05], [-4.53, -8.02, 35.22], [-6.16, -1.38, 33.98], [-9.74, -7.86, 34.7], [-9.31, -7.29, 32.92], [-4.52, -7.88, 53.09], [-4.52, -7.67, 51.43], [-4.52, -5.94, 51.24], [-9.84, -8.06, 50.83], [-4.52, -3.96, 48.98], [-2.75, -6.07, 48.61], [-2.75, -4.36, 48.39], [-2.75, -4.18, 46.72], [-4.52, -6.21, 46.2], [-4.52, -6.4, 44.54], [-4.52, -4.07, 44.32], [-2.75, -5.99, 43.96], [-4.51, -6.05, 42.08], [-9.82, -7.99, 41.71], [-2.74, -5.65, 41.49], [-2.73, -5.84, 39.82], [-4.51, -7.88, 39.3], [-4.5, -7.66, 37.64], [-4.51, -5.94, 37.42], [-9.82, -8.02, 36.94], [-4.69, -3.89, 35.2], [-2.76, -5.91, 34.89], [-2.8, -4.01, 34.7], [-2.89, -3.97, 32.98], [-8.07, -7.88, 53.09], [-8.07, -7.67, 51.43], [-8.07, -5.94, 51.24], [-6.3, -8.06, 50.83], [-8.07, -3.96, 48.98], [-6.3, -6.07, 48.61], [-6.3, -4.36, 48.39], [-6.29, -4.18, 46.72], [-8.07, -6.21, 46.2], [-8.06, -6.4, 44.54], [-8.06, -4.07, 44.32], [-6.29, -5.99, 43.96], [-8.05, -6.05, 42.08], [-6.28, -7.99, 41.71], [-6.28, -5.65, 41.49], [-6.28, -5.84, 39.82], [-8.05, -7.88, 39.3], [-8.03, -7.67, 37.63], [-8.07, -5.94, 37.43], [-6.26, -8.09, 37.14], [-8.01, -3.92, 35.26], [-6.3, -6.22, 34.73], [-6.35, -4.49, 34.68], [-6.48, -4.18, 32.97]], "largest_force_eV_per_A": 0.134}, "notes_on_the_results": {"warnings": ["Ca₃BN₃'s bare levels, and so the dipole, are those of its partly filled plane, and may be far from a real surface's. So may the line-up, where the crystals hardly bond.", "In r²SCAN's narrower gaps the two crystals' bands overlap, so charge that passes between them may make the offsets too small."]}, "run_times": ["structure search with the learned potential PET-MAD and D3 (194 atoms): 526 s on 16 vCPUs (AMD EPYC).", "r²SCAN+rVV10 potentials and edges of a bulk crystal in our DFT code, 2 runs (7 to 16 atoms): 4 to 6 s each on 16 vCPUs (AMD EPYC).", "HSE06 band edges of a bulk crystal in our DFT code, 2 runs (7 to 16 atoms): 13 to 16 s each on 16 vCPUs (Intel Xeon).", "r²SCAN+rVV10 relaxation of a slab in our DFT code, 3 runs (96 to 194 atoms): 98 to 1,227 s each on 16 vCPUs (AMD EPYC).", "r²SCAN+rVV10 single point of a slab in our DFT code, 3 runs (96 to 194 atoms): 105 to 864 s each on 16 vCPUs (Intel Xeon)."]}